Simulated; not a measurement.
{"subject": "Diffusion of Cl along the coincidence interface of Cu(111) with Ta-terminated rock-salt TaN(111)", "series": ["Solutes and the host's own atoms diffusing along the coincidence interface of Cu(111) with Ta-terminated rock-salt TaN(111), in which the moving element changes", "Diffusion of Cl along interfaces of Cu (fcc), in which the liner or cap changes"], "method": "Plane-wave PAW r²SCAN, at a cutoff of 510 eV, with no spin–orbit coupling, zero-point energy, tunnelling or entropy. The periodic cell has 154 sites and one defect, 9.1 Å from its images. Its size is fixed, as are the atoms at its second interface, 14.6 Å away through the Cu and 10.2 Å on the other side. The perfect crystal's cell has 108 sites, and meshes that are about as dense. A learned potential proposed the defect's forms and the hops between them, some of several atoms at once, from 4.5 Å into the Cu, where heights are negative, to 1.0 Å beyond the interface. The guest wasn't tried on the sites of the TaN or inside that, where it may lie lower. An optimiser of ours then relaxed on r²SCAN's forces the forms that might be lowest, and the forms and saddles of the lowest routes, aiming at 0.03 eV/Å, on 6 k-points and with a Gaussian smearing of 0.25 eV. Those runs had no spin. It passed by those of the host's hops that the potential, corrected by the case's DFT results, put about 0.3 eV or more under their route's top. Hops in which atoms pass from site to site in a ring round the cell were left out. Each relaxed hop was traced from end to end, in steps that move no atom by more than about 1 Å, so a short one may have no points but its ends and its top. No frequencies were calculated. Each energy is a single point on 33 k-points, with a search for lower electronic states, extrapolated from a smearing of 0.15 eV. There the program solves a few k-points and interpolates to the rest, and the search's trials take a coarser mesh. The other methods are such single points on r²SCAN's deciding structures, on 33 k-points, scaled to their own volume of Cu: PBEsol (480 eV, lengths × 0.9964) and RPBE (480 eV, lengths × 1.0269). Lengths, charges and moments are r²SCAN's. A route is a chain of hops that carries Cl on without end, at least partly along the named direction, and its migration barrier is its highest point over that defect's lowest form. A guest and its vacancy or extra atom travel together, within about half the cell's width, so routes on which they part are left out. Each activation energy counts from the lowest state in its own cell, so where the interface binds the mover it can have a higher one than the crystal and still carry more. An activation energy adds the cost of forming that defect from the lowest state of Cl in the same cell, with the host's atoms taken from or given to the perfect crystal.", "known_errors": "In random cases without a gap, a second search, twice as hard and on another potential, changed the easiest direction's value by 0.03 eV on average (2% of the mean value), and by over 0.1 eV in 4 of 32, and the other direction's by 0.02 eV on average (1% of the mean value), and by over 0.1 eV in 3 of 32. In tests, mostly of metals' grain boundaries, a new search in a cell of about twice the area changed the easiest direction's value by 0.15 eV on average (8% of the mean value), and by over 0.1 eV in 7 of 12, and the other direction's by 0.13 eV on average (6% of the mean value), and by over 0.1 eV in 3 of 11. One ordered boundary or interface at 0 K isn't a real one, which is more disordered and has many routes.", "lab_check": "This sort missed its lab check, of activation energies along wires' interfaces. Differences between liners or caps were off by 0.39 eV, or 128% of their measured size. Real liners and caps are often amorphous, and ours are crystals.", "clean_interface": {"method": "r²SCAN", "surface_cells_of_wire_and_partner": [13, 9], "angle_between_their_shortest_lattice_vectors_deg": 13.9, "wire_strain_percent": 0, "partner_principal_strains_percent": [-2.3, -2.3], "wire_thickness_A": 14.6, "partner_thickness_A": 10.1, "wire_atoms_in_a_full_layer": 13, "wire_atoms_added_at_the_interface": 0, "wires_outer_layers": [{"atoms": 13, "spacing_from_the_partners_first_layer_A": 2.23}], "pairs_across_the_interface": {"Cu-N": {"shortest_A": 3.46}, "Cu-Ta": {"shortest_A": 2.46, "within_3.62_A": {"pairs_per_nm2": 52.8, "mean_A": 2.85}}}, "work_of_separation_J_m2": 4.08, "work_of_parting_one_layer_within_the_wire_J_m2": 2.9, "partner": "Every layer of it has distorted, by 0.15 to 0.3 Å.", "found_by": "learned potentials' searches over translations and the number of the wire's atoms, with the lowest forms relaxed in r²SCAN. The orientation and termination were chosen, and the interface was kept sharp."}, "in_the_perfect_crystal": [{"defect": "Cl on a site", "searched": {"PET-MAD": {"starts": 5, "forms": 1}, "r²SCAN": {"forms": 1}}, "forms": [{"form": "A", "Cl": {"neighbours_A": {"Cu": [2.6, 2.6, 2.61, 2.61, 2.61, 2.61, 2.61, 2.62, 2.62, 2.62, 2.62, 2.62]}, "next_atom_beyond_those_A": 3.58, "Voronoi_volume_A3": 12.6, "from_the_nearest_Cu_site_A": 0.01, "Bader_charge_e": -0.61}, "over_the_lowest_form_eV": {"r²SCAN": 0.0}}], "lowest_form_over_the_lowest_state_of_Cl_here_eV": {"r²SCAN": 0.0, "PBEsol": 0.0, "RPBE": 0.0}}, {"defect": "Cl in place of Cu, with one Cu vacancy", "searched": {"PET-MAD": {"starts": 20, "forms": 5, "paths": 17}, "r²SCAN": {"forms": 2, "paths": 1, "further_tops_looked_at": 3}}, "forms": [{"form": "A", "Cl": {"neighbours_A": {"Cu": [2.33, 2.33, 2.33, 2.33]}, "next_atom_beyond_those_A": 2.82, "Voronoi_volume_A3": 15.1, "from_the_nearest_Cu_site_A": 1.17, "Bader_charge_e": -0.59}, "emptiest_Cu_site_before_it_was_emptied": {"neighbours_A": {"Cu": [2.53, 2.53, 2.53, 2.53, 2.53, 2.53, 2.53, 2.53, 2.53, 2.53, 2.53, 2.53]}, "next_atom_beyond_those_A": 3.58, "Voronoi_volume_A3": 11.4}, "nearest_atom_to_that_site_now_A": 1.36, "Cl_to_that_A": 1.36, "over_the_lowest_form_eV": {"r²SCAN": 0.0}}, {"form": "B", "Cl": {"neighbours_A": {"Cu": [2.58, 2.58, 2.59, 2.59, 2.6, 2.6, 2.61, 2.62, 2.63, 2.63, 2.67, 2.68]}, "next_atom_beyond_those_A": 3.56, "Voronoi_volume_A3": 12.6, "from_the_nearest_Cu_site_A": 0.04, "Bader_charge_e": -0.61}, "emptiest_Cu_site_before_it_was_emptied": {"neighbours_A": {"Cu": [2.53, 2.53, 2.53, 2.53, 2.53, 2.53, 2.53, 2.53, 2.53, 2.53, 2.53, 2.53]}, "next_atom_beyond_those_A": 3.58, "Voronoi_volume_A3": 11.4}, "nearest_atom_to_that_site_now_A": 2.43, "Cl_to_that_A": 4.42, "over_the_lowest_form_eV": {"r²SCAN": 0.86}}], "lowest_form_over_the_lowest_state_of_Cl_here_eV": {"r²SCAN": 0.28, "PBEsol": 0.48, "RPBE": 0.24}, "main_hops": [{"hop": 1, "between_forms": ["A", "B"], "atoms_that_move_A": [["Cu", 2.44], ["Cl", 1.21]], "Cl_at_the_top": {"neighbours_A": {"Cu": [2.37, 2.4, 2.42, 2.52, 2.59, 2.71, 2.75, 2.82, 2.86, 2.86, 2.94]}, "next_atom_beyond_those_A": 3.04, "Voronoi_volume_A3": 13.3, "Bader_charge_e": -0.6}, "top_over_its_two_ends_eV": {"r²SCAN": [1.16, 0.3]}, "top_over_the_lowest_form_eV": {"r²SCAN": 1.16}}], "lowest_route_in_any_direction": {"hops_in_a_repeat": 7, "repeat_A": 2.53, "highest_hop": 1, "migration_barrier_eV": {"r²SCAN": 1.16, "PBEsol": 1.12, "RPBE": 1.01}}}, {"defect": "Cl as an interstitial, or on a site beside an interstitial Cu atom", "not_calculated": "The learned potential put this defect's forms, and any routes that it found, over 1 eV above another's."}], "at_the_interface": [{"defect": "Cl on a site", "searched": {"PET-MAD": {"starts": 42, "forms": 26}, "r²SCAN": {"forms": 8}}, "forms": [{"form": "A", "Cl": {"height_A": -1.66, "neighbours_A": {"Cu": [2.33, 2.33, 2.35, 2.55, 2.56, 2.57, 2.57, 2.58, 2.6], "Ta": [2.47]}, "next_atom_beyond_those_A": 3.34, "Voronoi_volume_A3": 11.6, "from_the_nearest_Cu_site_A": 0.11, "Bader_charge_e": -0.73}, "over_the_lowest_form_eV": {"r²SCAN": 0.0}}, {"form": "B", "Cl": {"height_A": -0.62, "neighbours_A": {"Cu": [2.36, 2.36, 2.62, 2.75, 2.82], "Ta": [2.38, 2.45, 2.58]}, "next_atom_beyond_those_A": 2.99, "Voronoi_volume_A3": 13.5, "from_the_nearest_Cu_site_A": 0.71, "Bader_charge_e": -0.81}, "over_the_lowest_form_eV": {"r²SCAN": 0.04}}, {"form": "C", "Cl": {"height_A": -0.62, "neighbours_A": {"Cu": [2.36, 2.42, 2.57, 2.81, 2.85], "Ta": [2.4, 2.42, 2.58]}, "next_atom_beyond_those_A": 2.99, "Voronoi_volume_A3": 13.6, "from_the_nearest_Cu_site_A": 0.67, "Bader_charge_e": -0.8}, "over_the_lowest_form_eV": {"r²SCAN": 0.06}}], "lowest_form_over_the_lowest_state_of_Cl_here_eV": {"r²SCAN": 0.54, "PBEsol": 0.36, "RPBE": 0.24}}, {"defect": "Cl in place of Cu, with one Cu vacancy", "searched": {"PET-MAD": {"starts": 292, "forms": 200, "paths": 456}, "r²SCAN": {"forms": 34, "paths": 15, "further_tops_looked_at": 6}}, "forms": [{"form": "A", "Cl": {"height_A": -0.71, "neighbours_A": {"Cu": [2.3, 2.47], "Ta": [2.43, 2.45, 2.56]}, "next_atom_beyond_those_A": 2.85, "Voronoi_volume_A3": 14.9, "from_the_nearest_Cu_site_A": 0.8, "Bader_charge_e": -0.79}, "emptiest_Cu_site_before_it_was_emptied": {"height_A": -1.55, "neighbours_A": {"Cu": [2.35, 2.36, 2.36, 2.46, 2.46, 2.47, 2.47, 2.48, 2.5], "Ta": [2.46]}, "next_atom_beyond_those_A": 3.36, "Voronoi_volume_A3": 11.0}, "nearest_atom_to_that_site_now_A": 1.98, "Cl_to_that_A": 1.98, "over_the_lowest_form_eV": {"r²SCAN": 0.0}}, {"form": "B", "Cl": {"height_A": -0.7, "neighbours_A": {"Cu": [2.34, 2.44], "Ta": [2.45, 2.45, 2.52]}, "next_atom_beyond_those_A": 2.88, "Voronoi_volume_A3": 15.0, "from_the_nearest_Cu_site_A": 0.79, "Bader_charge_e": -0.79}, "emptiest_Cu_site_before_it_was_emptied": {"height_A": -1.55, "neighbours_A": {"Cu": [2.35, 2.36, 2.36, 2.46, 2.46, 2.47, 2.47, 2.48, 2.5], "Ta": [2.46]}, "next_atom_beyond_those_A": 3.36, "Voronoi_volume_A3": 11.0}, "nearest_atom_to_that_site_now_A": 1.97, "Cl_to_that_A": 1.97, "over_the_lowest_form_eV": {"r²SCAN": 0.02}}, {"form": "C", "Cl": {"height_A": -3.06, "neighbours_A": {"Cu": [2.33, 2.34, 2.35, 2.39, 2.53]}, "next_atom_beyond_those_A": 2.97, "Voronoi_volume_A3": 15.3, "from_the_nearest_Cu_site_A": 0.92, "Bader_charge_e": -0.6}, "emptiest_Cu_site_before_it_was_emptied": {"height_A": -3.22, "neighbours_A": {"Cu": [2.41, 2.47, 2.48, 2.5, 2.52, 2.55, 2.55, 2.57, 2.58, 2.6, 2.68, 2.72]}, "next_atom_beyond_those_A": 3.41, "Voronoi_volume_A3": 11.7}, "nearest_atom_to_that_site_now_A": 1.69, "Cl_to_that_A": 1.69, "over_the_lowest_form_eV": {"r²SCAN": 0.99}}, {"form": "D", "Cl": {"height_A": -3.02, "neighbours_A": {"Cu": [2.29, 2.34, 2.36, 2.49, 2.51]}, "next_atom_beyond_those_A": 2.94, "Voronoi_volume_A3": 15.3, "from_the_nearest_Cu_site_A": 0.92, "Bader_charge_e": -0.6}, "emptiest_Cu_site_before_it_was_emptied": {"height_A": -3.2, "neighbours_A": {"Cu": [2.47, 2.47, 2.48, 2.5, 2.51, 2.54, 2.55, 2.55, 2.56, 2.57, 2.57, 2.7]}, "next_atom_beyond_those_A": 3.54, "Voronoi_volume_A3": 11.5}, "nearest_atom_to_that_site_now_A": 1.68, "Cl_to_that_A": 1.68, "over_the_lowest_form_eV": {"r²SCAN": 1.13}}], "lowest_form_over_the_lowest_state_of_Cl_here_eV": {"r²SCAN": 0.0, "PBEsol": 0.0, "RPBE": 0.0}, "main_hops": [{"hop": 1, "between_forms": ["one that isn't listed", "one that isn't listed"], "atoms_that_move_A": [["Cu", 2.87], ["Cl", 1.43]], "Cl_at_the_top": {"height_A": -3.28, "neighbours_A": {"Cu": [2.24, 2.34, 2.48, 2.52, 2.54, 2.55, 2.56, 2.61]}, "next_atom_beyond_those_A": 2.9, "Voronoi_volume_A3": 12.8, "Bader_charge_e": -0.62}, "top_over_the_lowest_form_eV": {"r²SCAN": 1.91}}, {"hop": 2, "between_forms": ["one that isn't listed", "one that isn't listed"], "atoms_that_move_A": [["Cu", 2.61]], "Cu_at_the_top": {"height_A": -2.46, "neighbours_A": {"Cl": [2.29], "Cu": [2.35, 2.38, 2.4, 2.5, 2.6, 2.69, 2.72]}, "next_atom_beyond_those_A": 2.98, "Voronoi_volume_A3": 13.4, "Bader_charge_e": 0.16}, "top_over_the_lowest_form_eV": {"r²SCAN": 1.94}}, {"hop": 3, "between_forms": ["C", "D"], "atoms_that_move_A": [["Cu", 2.34], ["Cu", 2.33], ["Cl", 1.82]], "Cl_at_the_top": {"height_A": -3.07, "neighbours_A": {"Cu": [2.33, 2.4, 2.51, 2.54, 2.56, 2.66, 2.78, 2.82, 2.86]}, "next_atom_beyond_those_A": 3.01, "Voronoi_volume_A3": 13.8, "Bader_charge_e": -0.61}, "top_over_its_two_ends_eV": {"r²SCAN": [1.02, 0.89]}, "top_over_the_lowest_form_eV": {"r²SCAN": 2.01}}], "lowest_route_along_[-101]": {"highest_hop": 3, "migration_barrier_eV": {"r²SCAN": 2.01, "PBEsol": 2.06, "RPBE": 1.4}}, "lowest_route_along_[1-21]": {"highest_hop": 3, "migration_barrier_eV": {"r²SCAN": 2.01, "PBEsol": 2.06, "RPBE": 1.4}}}, {"defect": "Cl as an interstitial, or on a site beside an interstitial Cu atom", "not_calculated": "The learned potential put this defect's forms, and any routes that it found, over 1 eV above another's."}], "result": {"in the perfect crystal": {"carried_in_r²SCAN_by": "Cl in place of Cu, with one Cu vacancy", "activation_energy_eV": {"r²SCAN": 1.44, "PBEsol": 1.6, "RPBE": 1.25}}, "along [-101]": {"carried_in_r²SCAN_by": "Cl in place of Cu, with one Cu vacancy", "activation_energy_eV": {"r²SCAN": 2.01, "PBEsol": 2.06, "RPBE": 1.4}}, "along [1-21]": {"carried_in_r²SCAN_by": "Cl in place of Cu, with one Cu vacancy", "activation_energy_eV": {"r²SCAN": 2.01, "PBEsol": 2.06, "RPBE": 1.4}}, "segregation_energy_eV_negative_if_bound": {"r²SCAN": -1.03, "PBEsol": -0.91, "RPBE": -0.68}, "easiest_top_over_the_lowest_state_in_the_perfect_crystal_eV": {"r²SCAN": 0.99, "PBEsol": 1.14, "RPBE": 0.72}, "easiest_direction_less_the_perfect_crystal_eV": {"r²SCAN": 0.57, "PBEsol": 0.46, "RPBE": 0.15}, "agreement": "The methods agree on the sign. In r²SCAN, PBEsol and RPBE the activation energy is higher along the interface. They span 0.42 eV, or 74% of the largest.", "with_the_segregation_energy_counted": {"about": "That difference plus the segregation energy is the change in the activation energy of the flux of Cl, while it's dilute and in equilibrium with the perfect crystal. A strongly bound one soon fills its sites, and then gains less.", "easiest_direction_less_the_perfect_crystal_eV": {"r²SCAN": -0.45, "PBEsol": -0.46, "RPBE": -0.52}, "agreement": "The methods agree on the sign. In r²SCAN, PBEsol and RPBE that flux has a lower activation energy along the interface. They span 0.07 eV, or 13% of the largest."}, "log10_rates": {"about": "The common logarithm of (kT/h) exp(−E/kT), per second, with that activation energy as E. The prefactor is assumed, and entropies and correlation are left out, so it may be off by a few powers of ten.", "at_100_C": {"easiest direction": {"r²SCAN": -14.3, "PBEsol": -14.9, "RPBE": -6.0, "spread": 8.9}, "perfect crystal": {"r²SCAN": -6.6, "PBEsol": -8.7, "RPBE": -4.0, "spread": 4.7}}, "at_400_C": {"easiest direction": {"r²SCAN": -1.9, "PBEsol": -2.3, "RPBE": 2.7, "spread": 5.0}, "perfect crystal": {"r²SCAN": 2.4, "PBEsol": 1.2, "RPBE": 3.8, "spread": 2.6}}}}, "structures": {"of": "Cl in place of Cu, with one Cu vacancy, at the interface, relaxed in r²SCAN", "cell_A": [[8.849, 2.1896, 0.0], [-6.3207, 6.5687, 0.0], [-0.1344, -0.0832, 24.7872]], "interface_at_z_A": 12.39, "symbols": "N N N N N N N N N Ta Ta Ta Ta Ta Ta Ta Ta Ta Cu Cu Cu Cu Cu Cu Cu Cu Cu Cu Cu Cu Cu Ta Ta Ta Ta Ta Ta Ta Ta Ta N N N N N N N N N Ta Ta Ta Ta Ta Ta Ta Ta Ta N N N N N N N N N Ta Ta Ta Ta Ta Ta Ta Ta Ta Cu Cu Cu Cu Cu Cu Cu Cu Cu Cu Cu Cu Cu Cu Cu Cu Cu Cu Cu Cu Cu Cu Cu Cu Cu Cu Cu Cu Cu Cu Cu Cu Cu Cu Cu Cu Cu Cu Cu Cu Cu Cu Cu Cu Cu Cu Cu Cu Cu Cu Cu Cu Cu Cu Cu Cu Cu Cu Cu Cu Cu Cu Cu Cu Cu Cu Cu Cu Cu Cu Cu Cu Cu Cu Cu Cu Cl", "lowest_form_A": [[-0.88, 3.37, 20.16], [1.24, 1.23, 20.11], [2.07, 4.06, 20.03], [-2.95, 5.53, 20.11], [4.24, 1.92, 20.13], [5.17, 4.88, 20.0], [-0.07, 6.26, 20.04], [7.22, 2.77, 20.0], [3.07, 7.16, 19.97], [-2.13, 2.14, 21.49], [-6.3, 6.53, 21.37], [0.86, 2.97, 21.39], [-4.25, 4.32, 21.37], [2.96, 0.72, 21.28], [3.8, 3.66, 21.33], [-1.24, 5.13, 21.38], [5.99, 1.46, 21.35], [1.73, 5.86, 21.24], [4.38, 4.78, 23.57], [2.89, 6.74, 23.49], [7.64, 2.16, 23.6], [-2.06, 2.26, 23.97], [-2.96, 4.54, 23.6], [-4.52, 6.47, 23.51], [0.35, 1.83, 23.63], [-0.54, 4.13, 23.61], [-1.99, 6.76, 23.5], [2.82, 2.22, 23.49], [1.88, 4.42, 23.47], [0.39, 6.46, 23.47], [5.23, 2.51, 23.59], [3.12, 0.86, 13.56], [-1.11, 5.26, 13.51], [6.02, 1.52, 13.52], [1.04, 3.06, 13.52], [1.83, 5.95, 13.66], [0.21, 0.13, 13.44], [3.93, 3.71, 13.52], [-4.06, 4.55, 13.39], [-1.92, 2.2, 13.24], [-1.59, 6.87, 14.94], [0.42, 4.61, 14.9], [1.47, 7.79, 14.73], [2.63, 2.48, 14.93], [3.67, 5.52, 14.7], [-4.49, 6.16, 14.79], [5.72, 3.34, 14.65], [-2.38, 3.94, 14.7], [-0.34, 1.82, 14.71], [-2.95, 5.53, 16.18], [-0.87, 3.35, 16.18], [0.24, 6.46, 16.0], [1.23, 1.19, 16.17], [2.3, 4.33, 15.99], [3.07, 7.13, 16.15], [4.47, 2.17, 16.15], [5.22, 4.94, 16.13], [7.27, 2.8, 16.14], [-1.1, 5.25, 17.25], [1.03, 3.04, 17.24], [1.74, 5.86, 17.51], [3.11, 0.85, 17.16], [3.76, 3.78, 17.46], [-4.22, 4.34, 17.61], [-0.28, 7.97, 17.46], [-2.11, 2.16, 17.66], [-0.02, -0.04, 17.61], [-2.36, 4.01, 18.71], [-0.27, 1.84, 18.71], [0.35, 4.53, 18.69], [-4.46, 6.23, 18.67], [2.54, 2.35, 18.69], [3.38, 5.33, 18.89], [-1.75, 6.8, 18.69], [5.41, 3.07, 18.7], [1.25, 7.52, 18.89], [5.59, 3.81, 1.02], [4.39, 6.08, 0.88], [3.06, 8.2, 0.82], [-0.69, 1.56, 1.05], [-1.92, 3.82, 1.04], [-3.19, 6.01, 0.89], [1.86, 1.57, 0.9], [0.65, 3.72, 0.92], [-0.69, 5.93, 0.82], [4.33, 1.61, 0.89], [3.15, 3.8, 0.82], [1.84, 5.98, 0.81], [0.47, 8.14, 0.9], [6.87, 3.05, 3.03], [5.6, 5.28, 3.02], [-4.5, 5.28, 2.96], [0.59, 0.87, 3.02], [-0.68, 3.07, 3.04], [-1.96, 5.29, 3.01], [3.09, 0.88, 3.0], [1.85, 3.06, 2.98], [0.56, 5.26, 2.92], [-0.72, 7.44, 2.97], [4.34, 3.06, 3.0], [3.09, 5.26, 2.91], [1.82, 7.45, 2.91], [-3.24, 4.56, 5.06], [-4.5, 6.73, 5.09], [0.56, 2.35, 5.08], [-0.71, 4.56, 5.05], [-1.98, 6.74, 5.09], [3.07, 2.35, 5.09], [1.81, 4.54, 5.01], [0.55, 6.73, 5.01], [5.6, 2.34, 5.07], [4.32, 4.54, 5.04], [3.08, 6.73, 5.0], [8.14, 2.34, 5.05], [-1.98, 2.35, 5.07], [-1.97, 3.83, 7.1], [-3.25, 6.01, 7.17], [1.8, 1.63, 7.19], [0.55, 3.83, 7.11], [-0.71, 6.04, 7.12], [4.32, 1.63, 7.18], [3.03, 3.82, 7.14], [1.81, 6.02, 7.08], [0.54, 8.19, 7.12], [5.57, 3.8, 7.09], [4.32, 6.01, 7.08], [-5.78, 5.98, 7.11], [-0.72, 1.6, 7.11], [-0.72, 3.04, 9.12], [-1.92, 5.32, 9.19], [3.07, 0.9, 9.28], [1.72, 3.08, 9.3], [0.56, 5.31, 9.15], [-0.71, 7.54, 9.27], [4.24, 3.16, 9.22], [3.05, 5.33, 9.18], [1.78, 7.46, 9.2], [6.8, 3.14, 9.17], [5.59, 5.29, 9.05], [-4.5, 5.24, 9.22], [0.51, 0.8, 9.2], [-1.89, 6.94, 11.36], [2.89, 2.33, 11.38], [2.09, 4.57, 11.4], [0.48, 6.59, 11.37], [5.38, 2.71, 11.32], [4.41, 4.89, 11.21], [2.96, 6.89, 11.36], [7.71, 2.27, 11.26], [-0.17, 4.27, 11.2], [-4.41, 6.6, 11.33], [0.33, 1.96, 11.3], [-2.41, 4.03, 11.68]], "top_of_the_easiest_route_A": [[-0.88, 3.37, 20.16], [1.24, 1.23, 20.11], [2.07, 4.06, 20.03], [-2.95, 5.53, 20.11], [4.24, 1.92, 20.13], [5.17, 4.88, 20.0], [-0.07, 6.26, 20.04], [7.22, 2.77, 20.0], [3.07, 7.16, 19.97], [-2.13, 2.14, 21.49], [-6.3, 6.53, 21.37], [0.86, 2.97, 21.39], [-4.25, 4.32, 21.37], [2.96, 0.72, 21.28], [3.8, 3.66, 21.33], [-1.24, 5.13, 21.38], [5.99, 1.46, 21.35], [1.73, 5.86, 21.24], [4.38, 4.78, 23.57], [2.89, 6.74, 23.49], [7.64, 2.16, 23.6], [-2.06, 2.26, 23.97], [-2.96, 4.54, 23.6], [-4.52, 6.47, 23.51], [0.35, 1.83, 23.63], [-0.54, 4.13, 23.61], [-1.99, 6.76, 23.5], [2.82, 2.22, 23.49], [1.88, 4.42, 23.47], [0.39, 6.46, 23.47], [5.23, 2.51, 23.59], [3.09, 0.87, 13.56], [-1.14, 5.25, 13.53], [5.99, 1.53, 13.58], [1.01, 3.06, 13.52], [1.8, 5.94, 13.69], [0.19, 0.16, 13.46], [3.89, 3.71, 13.53], [-4.08, 4.54, 13.49], [-1.96, 2.35, 13.32], [-1.64, 6.88, 14.95], [0.4, 4.62, 14.91], [1.46, 7.8, 14.73], [2.61, 2.49, 14.95], [3.63, 5.48, 14.76], [-4.51, 6.2, 14.8], [5.68, 3.35, 14.67], [-2.4, 3.96, 14.76], [-0.34, 1.83, 14.75], [-2.96, 5.56, 16.19], [-0.88, 3.36, 16.21], [0.2, 6.47, 16.0], [1.23, 1.19, 16.18], [2.24, 4.32, 15.99], [3.05, 7.15, 16.14], [4.46, 2.16, 16.17], [5.22, 4.92, 16.15], [7.24, 2.8, 16.15], [-1.12, 5.27, 17.26], [1.02, 3.04, 17.26], [1.73, 5.87, 17.5], [3.09, 0.86, 17.18], [3.75, 3.78, 17.45], [-4.24, 4.33, 17.59], [-0.28, 7.96, 17.48], [-2.11, 2.15, 17.67], [-0.03, -0.03, 17.6], [-2.37, 4.01, 18.71], [-0.27, 1.84, 18.72], [0.35, 4.54, 18.7], [-4.47, 6.22, 18.66], [2.55, 2.36, 18.7], [3.38, 5.32, 18.89], [-1.76, 6.8, 18.71], [5.4, 3.08, 18.7], [1.25, 7.53, 18.91], [5.62, 3.8, 1.02], [4.42, 6.07, 0.87], [3.09, 8.19, 0.81], [-0.66, 1.54, 1.04], [-1.88, 3.82, 1.03], [-3.16, 6.0, 0.88], [1.89, 1.55, 0.88], [0.69, 3.71, 0.9], [-0.66, 5.92, 0.82], [4.36, 1.59, 0.88], [3.18, 3.79, 0.8], [1.87, 5.96, 0.79], [0.5, 8.12, 0.9], [6.92, 3.03, 3.01], [5.66, 5.27, 3.0], [-4.44, 5.27, 2.93], [0.64, 0.85, 2.99], [-0.62, 3.06, 3.01], [-1.91, 5.27, 3.0], [3.15, 0.86, 2.99], [1.91, 3.03, 2.95], [0.62, 5.24, 2.9], [-0.67, 7.42, 2.96], [4.39, 3.03, 2.98], [3.14, 5.24, 2.88], [1.88, 7.43, 2.9], [-3.17, 4.54, 5.03], [-4.41, 6.7, 5.07], [0.64, 2.32, 5.04], [-0.62, 4.54, 5.04], [-1.88, 6.71, 5.08], [3.16, 2.31, 5.07], [1.9, 4.5, 4.96], [0.63, 6.69, 4.99], [5.67, 2.31, 5.06], [4.4, 4.5, 4.99], [3.16, 6.7, 4.95], [8.21, 2.31, 5.01], [-1.91, 2.34, 5.03], [-1.88, 3.84, 7.07], [-3.09, 5.99, 7.15], [1.89, 1.62, 7.14], [0.64, 3.81, 7.08], [-0.57, 6.0, 7.18], [4.41, 1.61, 7.17], [3.13, 3.79, 7.1], [1.92, 5.94, 7.0], [0.65, 8.1, 7.1], [5.66, 3.79, 7.06], [4.42, 5.94, 6.99], [-5.7, 5.96, 7.02], [-0.65, 1.58, 7.02], [-0.63, 3.02, 9.02], [3.1, 0.95, 9.26], [1.78, 3.14, 9.27], [-1.53, 5.28, 9.29], [-0.82, 7.61, 9.32], [4.33, 3.19, 9.21], [3.15, 5.23, 9.16], [1.22, 6.57, 9.23], [6.9, 2.95, 9.01], [5.7, 5.34, 9.03], [0.51, 0.89, 9.11], [-1.94, 2.22, 10.84], [-1.92, 6.84, 11.39], [2.85, 2.28, 11.37], [2.1, 4.54, 11.38], [0.4, 6.44, 11.49], [5.27, 2.61, 11.37], [4.54, 4.92, 11.32], [2.89, 6.82, 11.48], [7.62, 2.1, 11.26], [-0.26, 4.12, 11.25], [-2.61, 4.5, 11.37], [-4.34, 6.46, 11.42], [0.4, 1.82, 11.32], [-4.79, 5.38, 9.32]]}, "run_times": ["search for forms and paths on the learned potential PET-MAD, 19 runs (107 to 154 atoms): 2 to 2,142 s each on 8 vCPUs (AMD EPYC, Intel Xeon).", "search for forms and paths on the learned potential PET-MAD, 2 runs (153 to 155 atoms): 3,324 to 3,974 s each on 16 vCPUs (Intel Xeon).", "force constants on the learned potential PET-MAD, from which DFT's optimiser starts, 15 runs (153 to 154 atoms): 46 to 500 s each on 8 vCPUs (AMD EPYC, Intel Xeon).", "r²SCAN relaxations of forms, paths and saddles in the DFT code, 18 runs (153 to 154 atoms): 27 to 239 s each on one H100.", "r²SCAN single point, with a search for lower electronic states, in the DFT code, 15 runs (107 to 154 atoms): 36 to 75 s each on one H100.", "PBEsol stresses of the perfect crystal, for its lattice, in the DFT code (1 atoms): 4 s on 16 vCPUs (AMD EPYC).", "PBEsol single point, with a search for lower electronic states, in the DFT code, 9 runs (107 to 154 atoms): 25 to 38 s each on one H100.", "RPBE stresses of the perfect crystal, for its lattice, in the DFT code (1 atoms): 5 s on 16 vCPUs (AMD EPYC).", "RPBE single point, with a search for lower electronic states, in the DFT code, 9 runs (107 to 154 atoms): 23 to 39 s each on one H100.", "r²SCAN single point, with a search for lower electronic states, in the DFT code (154 atoms): 75 s on one H200.", "PBEsol single point, with a search for lower electronic states, in the DFT code (154 atoms): 31 s on one H200.", "RPBE single point, with a search for lower electronic states, in the DFT code (154 atoms): 46 s on one H200.", "r²SCAN relaxations of forms, paths and saddles in the DFT code, 5 runs (107 to 108 atoms): 175 to 433 s each on 8 vCPUs (AMD EPYC, Intel Xeon)."]}